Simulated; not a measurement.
{"film": "amorphous In–Ga–Zn oxide (In:Ga:Zn = 5:1:6)", "defect": "an added H₂ molecule", "series": "H₂ molecules in amorphous In–Ga–Zn oxide (In:Ga:Zn = 5:1:6), from site to site", "method": "Plane-wave PAW DFT in our DFT code, at the one k-point (¼, ¼, ¼) and at the film's own fixed lattice. r²SCAN found the structures, with the middle of a smooth cutoff at 330 eV in the searches and then at 540 eV. HSE06, DD-PBE0 and HISS are single points at those structures, at 510 eV. DD-PBE0 has 1/ε∞ = 0.256 of exact exchange, by the film's calculated ε∞, and HISS is a double range-separated hybrid. An even number of electrons was relaxed without spin, and then tested for a lower magnetic state in r²SCAN, but in the hybrids only at saddles with a narrow gap. \"HSE06, relaxed\" is no single point, but has each structure converged again in HSE06. At each charge DFT relaxed starting structures about the site, and for a full shell that stayed there a learned potential proposed more. The lowest form at the site was taken, which needn't be the lowest in the cell. Where hops were searched, it then settled, step by step, into any lower minimum that it reaches with its electrons kept, either over less than 0.2 eV or, if that minimum is no hop away, by a way no higher than its lowest hop. Values are for the settled form unless they say otherwise. Only intact H₂ was searched, and a split pair may lie lower. Its turning is treated as a harmonic vibration, which is crude in a wide void. A hop moves an O or H by over 1.5 Å to another site, or changes what an H is bonded to. It keeps any trapped electrons at every minimum and saddle on its way, and in r²SCAN has a barrier back of at least 0.15 eV. Its barrier is r²SCAN's highest saddle over the start, with no zero-point energy or correction for images. Where it has several, those within 0.1 eV of that one were tested too, and some lower ones, as where its prefactor is large. Its rate adds the waiting time over any of them that lengthens the wait by a quarter or more in some method. An untested one may still be the slowest. A rate is along that one way, and counts no time in any minimum but the start. A hop's end may fall further. A single hop may be undone, so these aren't the activation energies of diffusion. Climbing-image nudged elastic bands (NEBs) ran towards the likeliest neighbouring minima. A saddle was sought at each hump, and any that converged was relaxed down both sides, until saddles, or NEBs with no hump, joined the two ends, or a few rounds had run. The lowest hops found are given, with each sort of end in turn. Rates are from harmonic transition-state theory with quantum modes and no thermal expansion, times Skodje and Truhlar's tunnelling factor for a parabolic barrier. A prefactor is one saddle's rate divided by exp(−barrier/kT), so it includes the zero-point energy, which the barrier leaves out. Every method's rate has r²SCAN's prefactor, in which any other mode within 15 cm⁻¹ of zero counts as 15. The modes are the whole cell's, at the lower cutoff. Structures and charges are r²SCAN's. In, Ga and Zn count as bonded to O within 2.65, 2.35 and 2.5 Å, and to H within 2.45, 2.2 and 2.25. A bond to O is broken or made if it passes that by 0.15 Å on both sides. Coordinates are in Å from the O, the vacant site, the H or the middle of two H.", "film's_making": "The film is modelled by 7 cubic, periodic and stoichiometric cells of 162 atoms, with no surface and no hydrogen of their own. A learned potential cooled each from a melt, at 10 K/ps from 1,900 to 700 K, at no pressure. 1 more of this film's cells was dropped for beginning to crystallise. r²SCAN relaxed the cells to zero pressure, though a cube keeps a shear stress of about 1 GPa, and aged them: it put a vacancy (neutral, and +2) or a proton at each O, or a hydride beside each metal atom, relaxed, undid that and relaxed again, and kept any form that was over 0.04 eV lower with no O–O or metal–metal bond. A wider search can still find lower ones. A sputtered or ALD film isn't made so, and its structure may differ.", "known_errors": "At 34 sites r²SCAN's search was repeated with twice the effort and another seed. Of their 50 lowest barriers, 37 stayed within 0.05 eV. The rest moved by a median of 24%, and three several-fold, mostly as the defect began in another form. At the full cutoff and with opposite finite differences, 12 hops' r²SCAN prefactors moved by 0.08 of a decade (root mean square; 20%), but the harmonic approximation itself wasn't tested. Converged again in cells eight times as large, in r²SCAN at the lower cutoff, 61 barriers moved by 0.10 eV (root mean square; 12% of their mean), and most where the defect rearranges the film widely. Nine more had saddles whose filled level lay over r²SCAN's conduction edge or within 0.3 eV of it, and at least four of those ionised. Even with their electrons kept at the defect, the nine fell by 25% on average (17% in HSE06 at those structures), and two by over 75%. At the same structures, 31 r²SCAN barriers differed in VASP by 0.05 eV (root mean square; 6%). Against the RPA at the same structures, 36 barriers of defects with H were on average 12% lower in r²SCAN, and 7 to 8% in HSE06 and DD-PBE0, while HISS's scattered by 12%. For 24 of bare vacancies, the root mean square difference was 5% in HSE06 and DD-PBE0, 10% in r²SCAN and 14% in HISS.", "lab_check": "We found no measured barrier or rate that is known to be this defect's, so these values are unchecked. Models of films' anneals and transistors' drift that were built on like calculations have missed their tests against measurements.", "cell": {"atoms": "In30 Ga6 Zn36 O90", "side_Å": 12.78, "film's_density_g/cm³": 6.14}, "site": "cell 3, site 86, an O that was chosen beside its cell's widest void", "charges": [{"charge": "0", "start": {"hydrogen_is": "H₂", "hydrogen": [{"nearest_O_Å": 2.275, "other_H_Å": 0.749, "Bader_charge_e": 0.0}, {"nearest_O_Å": 2.174, "other_H_Å": 0.749, "Bader_charge_e": -0.02}]}, "search": "33 relaxations at neighbouring places, 29 NEBs and 36 saddles", "hops": [{"hop": "from H₂ to one H on metal and a hydroxyl", "saddles_on_the_way": 1, "H_moves_Å": [1.44, 1.89], "film's_change": {"furthest_move": "Zn by 0.30 Å"}, "saddle": {"its_unstable_mode_moves_most": "H", "hydrogen": [{"nearest_O_Å": 2.199, "its_metals": "Zn at 1.90 Å (4 O)", "other_H_Å": 0.961, "Bader_charge_e": -0.4}, {"nearest_O_Å": 1.268, "next_O_Å": 2.82, "between_those_O_Å": 2.91, "nearest_O's_metals": "Zn at 1.97 Å (4 O), Zn at 2.00 Å (4 O), In at 2.14 Å (5 O)", "other_H_Å": 0.961, "Bader_charge_e": 0.37}], "atoms_within_3.5_Å_of_the_moving_H_xyz": "H 0.00 0.00 0.00; H -0.70 0.52 0.39; O 0.99 -0.33 -0.72; Zn 0.86 1.66 -0.87; Zn 0.15 -1.59 -1.97; Zn 0.72 1.20 2.30; Zn -2.25 0.33 1.48; O 1.81 2.02 0.80; In 2.83 -0.60 0.34; O -0.86 0.08 2.86; O 1.92 -0.51 2.23; O -0.49 -2.93 -0.71; O -2.76 -1.28 0.49; O -0.61 2.98 -1.23; Zn 0.44 -1.64 2.85; Zn -1.38 3.14 0.60", "imaginary_wavenumber_cm⁻¹": 782}, "end": {"hydrogen_is": "one H on metal and a hydroxyl", "hydrogen": [{"nearest_O_Å": 2.487, "its_metals": "Zn at 1.73 Å (4 O), Zn at 1.95 Å (4 O)", "other_H_Å": 1.941, "Bader_charge_e": -0.47}, {"nearest_O_Å": 0.969, "next_O_Å": 2.6, "between_those_O_Å": 2.87, "nearest_O's_metals": "Zn at 2.03 Å (4 O), In at 2.17 Å (5 O), Zn at 2.18 Å (4 O)", "other_H_Å": 1.941, "Bader_charge_e": 0.57}]}, "end_over_the_start_eV": {"r²SCAN": 0.03, "HSE06": -0.03, "DD-PBE0": -0.02, "HISS": 0.06, "HSE06, relaxed": -0.05}, "barrier_eV": {"r²SCAN": 0.43, "HSE06": 0.45, "DD-PBE0": 0.46, "HISS": 0.58, "HSE06, relaxed": 0.44}, "barrier's_range_across_methods": {"eV": 0.15, "percent_of_their_mean": 33}, "zero-point_change_eV": -0.07, "rates": {"100 °C": {"prefactor_THz": 54.0, "log10_of_the_rate_per_second": {"r²SCAN": 8.0, "HSE06": 7.7, "DD-PBE0": 7.5, "HISS": 5.9, "HSE06, relaxed": 7.8}, "range_in_decades": 2.1, "H's_rate_over_D's": 3.1}, "250 °C": {"prefactor_THz": 22.0, "log10_of_the_rate_per_second": {"r²SCAN": 9.2, "HSE06": 9.0, "DD-PBE0": 8.9, "HISS": 7.8, "HSE06, relaxed": 9.1}, "range_in_decades": 1.5, "H's_rate_over_D's": 2.5}, "400 °C": {"prefactor_THz": 13.0, "log10_of_the_rate_per_second": {"r²SCAN": 9.9, "HSE06": 9.8, "DD-PBE0": 9.7, "HISS": 8.8, "HSE06, relaxed": 9.8}, "range_in_decades": 1.1, "H's_rate_over_D's": 2.2}}}, {"hop": "from H₂ to one H on metal and a hydroxyl", "saddles_on_the_way": 2, "H_moves_Å": [0.95, 1.04], "film's_change": {"furthest_move": "Zn by 0.72 Å", "move_over_0.5_Å": "1 Zn and 3 O", "bonds_broken": "3 In–O and 2 Zn–O", "bonds_made": "1 In–O and 2 Zn–O"}, "saddle": {"its_unstable_mode_moves_most": "H", "hydrogen": [{"nearest_O_Å": 2.237, "its_metals": "Zn at 2.01 Å (4 O), Zn at 2.19 Å (4 O)", "other_H_Å": 0.993, "Bader_charge_e": -0.41}, {"nearest_O_Å": 1.248, "next_O_Å": 2.76, "between_those_O_Å": 3.17, "nearest_O's_metals": "Zn at 1.98 Å (4 O), Zn at 2.00 Å (4 O), In at 2.15 Å (5 O)", "other_H_Å": 0.993, "Bader_charge_e": 0.38}], "atoms_within_3.5_Å_of_the_moving_H_xyz": "H 0.00 0.00 0.00; H 0.62 0.64 -0.45; O -0.87 -0.70 0.57; Zn -0.81 0.76 1.94; Zn -1.77 -1.01 -1.16; Zn 1.55 -1.01 -1.55; O -0.20 -1.14 -2.50; O 1.20 -2.49 -0.36; O -1.42 2.35 0.89; In -0.26 -2.66 1.17; Zn 2.20 1.86 -0.57; O -2.38 0.75 -1.83; O 3.02 0.11 -0.79; O 0.70 0.50 3.06; Zn -0.83 0.54 -3.09", "imaginary_wavenumber_cm⁻¹": 805}, "end": {"hydrogen_is": "one H on metal and a hydroxyl", "hydrogen": [{"nearest_O_Å": 2.464, "its_metals": "Zn at 1.78 Å (4 O), Zn at 1.97 Å (4 O)", "other_H_Å": 1.485, "Bader_charge_e": -0.49}, {"nearest_O_Å": 1.0, "next_O_Å": 2.62, "between_those_O_Å": 2.83, "nearest_O's_metals": "Zn at 2.04 Å (4 O), Zn at 2.04 Å (4 O), In at 2.19 Å (5 O)", "other_H_Å": 1.485, "Bader_charge_e": 0.55}]}, "end_over_the_start_eV": {"r²SCAN": 0.47, "HSE06": 0.43, "DD-PBE0": 0.43, "HISS": 0.54}, "barrier_eV": {"r²SCAN": 0.65, "HSE06": 0.69, "DD-PBE0": 0.7, "HISS": 0.86, "HSE06, relaxed": 0.68}, "barrier's_range_across_methods": {"eV": 0.2, "percent_of_their_mean": 29}, "zero-point_change_eV": -0.1, "rates": {"100 °C": {"prefactor_THz": 600.0, "log10_of_the_rate_per_second": {"r²SCAN": 6.0, "HSE06": 5.5, "DD-PBE0": 5.3, "HISS": 3.2, "HSE06, relaxed": 5.5}, "range_in_decades": 2.8, "H's_rate_over_D's": 3.3}, "250 °C": {"prefactor_THz": 220.0, "log10_of_the_rate_per_second": {"r²SCAN": 8.1, "HSE06": 7.7, "DD-PBE0": 7.6, "HISS": 6.1, "HSE06, relaxed": 7.7}, "range_in_decades": 2.0, "H's_rate_over_D's": 2.6}, "400 °C": {"prefactor_THz": 120.0, "log10_of_the_rate_per_second": {"r²SCAN": 9.2, "HSE06": 8.9, "DD-PBE0": 8.9, "HISS": 7.7, "HSE06, relaxed": 9.0}, "range_in_decades": 1.5, "H's_rate_over_D's": 2.2}}, "notes": ["At the end, relaxing in HSE06 led to another structure, with a move of 0.5 Å, so that has no value."]}, {"hop": "H₂ moves to another place", "saddles_on_the_way": 2, "H_moves_Å": [4.58, 4.84], "film's_change": {"furthest_move": "O by 0.18 Å"}, "saddle": {"its_unstable_mode_moves_most": "H", "hydrogen": [{"nearest_O_Å": 1.8, "its_metals": "Zn at 2.02 Å (4 O)", "other_H_Å": 0.755, "Bader_charge_e": -0.02}, {"nearest_O_Å": 1.896, "its_metals": "Zn at 2.19 Å (4 O)", "other_H_Å": 0.755, "Bader_charge_e": -0.02}], "atoms_within_3.5_Å_of_the_moving_H_xyz": "H 0.00 0.00 0.00; H -0.24 -0.71 -0.06; O 0.00 1.77 0.34; Zn -1.32 1.09 -1.07; Zn 1.80 -1.40 0.37; O 0.15 -2.53 0.30; Zn 1.86 1.79 -0.28; In 0.37 0.99 2.38; O -1.59 -0.61 -2.04; O 1.31 -0.95 2.27; O 2.89 0.02 -0.33; In -0.74 -2.56 -1.63; O -1.68 -0.55 2.60; In -0.39 -2.24 2.34; O -3.16 0.93 -0.32; O 2.38 1.70 1.72", "imaginary_wavenumber_cm⁻¹": 310}, "end": {"hydrogen_is": "H₂", "hydrogen": [{"nearest_O_Å": 2.229, "other_H_Å": 0.743, "Bader_charge_e": 0.0}, {"nearest_O_Å": 2.126, "its_metals": "Zn at 2.24 Å (5 O), In at 2.42 Å (5 O)", "other_H_Å": 0.743, "Bader_charge_e": -0.03}]}, "end_over_the_start_eV": {"r²SCAN": 0.58, "HSE06": 0.59, "DD-PBE0": 0.59, "HISS": 0.64, "HSE06, relaxed": 0.59}, "barrier_eV": {"r²SCAN": 1.4, "HSE06": 1.5, "DD-PBE0": 1.51, "HISS": 1.64, "HSE06, relaxed": 1.49}, "barrier's_range_across_methods": {"eV": 0.24, "percent_of_their_mean": 16}, "zero-point_change_eV": 0.01, "rates": {"100 °C": {"prefactor_THz": 2.5, "log10_of_the_rate_per_second": {"r²SCAN": -6.6, "HSE06": -7.9, "DD-PBE0": -8.0, "HISS": -9.8, "HSE06, relaxed": -7.7}, "range_in_decades": 3.2, "H's_rate_over_D's": 1.2}, "250 °C": {"prefactor_THz": 2.7, "log10_of_the_rate_per_second": {"r²SCAN": -1.1, "HSE06": -2.0, "DD-PBE0": -2.1, "HISS": -3.4, "HSE06, relaxed": -1.9}, "range_in_decades": 2.3, "H's_rate_over_D's": 1.3}, "400 °C": {"prefactor_THz": 2.8, "log10_of_the_rate_per_second": {"r²SCAN": 1.9, "HSE06": 1.2, "DD-PBE0": 1.2, "HISS": 0.2, "HSE06, relaxed": 1.3}, "range_in_decades": 1.8, "H's_rate_over_D's": 1.4}}}]}], "note_on_the_runs": "A run of rough relaxations has up to four, with the time of all and the steps of the longest.", "run_times": ["rough r²SCAN relaxations of a search, in our DFT code, 9 runs (164 atoms): 96 to 544 s each on 8 vCPUs (AMD EPYC).", "rough r²SCAN bands, with their saddles and descents, in our DFT code, 29 runs (164 atoms): 149 to 2,558 s each on 8 vCPUs (AMD EPYC).", "r²SCAN saddle search and single point, in our DFT code, 3 runs (164 atoms): 291 to 354 s each on 8 vCPUs (AMD EPYC).", "single points in HSE06, DD-PBE0, HISS, with the search for lower states, in our DFT code, 6 runs (164 atoms): 37 to 50 s each on one H200.", "HSE06 saddle search and single point, in our DFT code, 3 runs (164 atoms): 26 to 31 s each on one H200.", "r²SCAN relaxation and single point, in our DFT code, 3 runs (164 atoms): 199 to 356 s each on 8 vCPUs (AMD EPYC).", "HSE06 relaxation and single point, in our DFT code, 3 runs (164 atoms): 21 to 24 s each on one H200.", "the whole cell's rough r²SCAN force constants, by finite differences, in our DFT code, 4 runs (164 atoms): 162 to 177 s each on one H200."]}